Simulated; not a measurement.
{"material": "P-4m2 HgCdTe₂(100) [zincblende (110)] on Fd-3m MgAl₂O₄(110)", "family": "junctions of semiconductors and insulators", "design": {"substrate": "MgAl2O4", "film": "HgCdTe2", "fit": 1}, "method": "One abrupt interface between two stoichiometric slabs in vacuum, at 0 K, with the film strained to the substrate. Indices are on the axes of each space group's standard setting. Each crystal was relaxed beforehand in r²SCAN+rVV10 in VASP. The learned potential PET-MAD ranked its faces and endings, and with D3 chose the arrangement, and but for magnetic metals and some other magnets set the film's thinning and inner displacements and each slab's far face, which DFT holds as they are. r²SCAN+rVV10 in our DFT code (PAW, 480 eV, dipole correction) relaxed up to 6 Å on each side of the interface, and the same atoms of each slab alone, for up to three pairs of endings. The values are those of the pair with the highest work of separation less the cost of its two cuts, which is the potential's less what the bare slabs gain in DFT. Band edges are those of the unstrained bulk crystals in HSE06, plus any spin–orbit shift from r²SCAN in VASP, lined up by the atoms' potentials in each slab's middle, and followed to the interface along any field there.", "check_against_measurements": {"summary": "The valence offsets were compared with published measurements on 103 pairs, whatever face was measured, and the conduction offsets on 40, many of them derived from measured gaps. They were 0.91 and 0.93 eV off (root mean square). Half of the valence offsets were within 0.38 eV, but 19 missed by over 1 eV, and the worst by 3.9 eV. Sorted afterwards, those with a face that is said to be made neutral by a partly filled plane, or with a warning of a field, did no better than predicting no change, and those with a gap of over 6 eV were about 1.2 eV off. The work and the dipole are unchecked. About a fifth of the library was added after this comparison: most of its magnets, ordered alloys and semimetals, every crystal of over 24 atoms, and those with Pr, Nd or a noble gas.", "properties": {"valence offset": {"bar": "missed, with a mean error in a change of 0.92 eV, against a bar of 0.35 and 1.76 for predicting no change", "least_change_taken_as_resolved": "0.95 eV"}, "conduction offset": {"bar": "missed, with a mean error in a change of 0.70 eV, against a bar of 0.35 and 1.42 for predicting no change", "least_change_taken_as_resolved": "0.95 eV"}}}, "known_limit": "Our DFT code often warns that a k-mesh, which is shifted off Γ, lacks the crystal's symmetry. For 107 bulk crystals with that warning, the HSE06 gaps were within 0.1 eV of VASP's. Its effect on the slabs is untested.", "warnings": ["Spin–orbit coupling may close or invert HgCdTe₂'s gap, which these edges don't allow for, so they may be out by a few tenths of an eV.", "Under this face, HgCdTe₂'s ordered cell has planes with unlike shares of Hg and Cd, where a random alloy's are alike. So its bare levels and the values belong to this ordering and ending, and needn't be the alloy's.", "HgCdTe₂ is a small ordered cell, which stands for a crystal whose mixed atoms are usually disordered. Its gap and band edges may differ from a random one's by a few tenths of an eV.", "Nothing tests how far the two crystals would react in time, or whether this interface could be grown. Other faces, endings or oxygen contents can give very different values."], "caution": "Some of these results are doubtful; see the notes after them.", "substrate": {"formula": "MgAl2O4", "space_group": "Fd-3m", "lattice_lengths_A": [8.062, 8.062, 8.062], "face": "(110)", "cells_in_the_ending": 1, "outer_planes_before_relaxing": "AlO, O at 0.3 Å, Mg₂Al₂O₄ at 1.6 Å, Al₂O₂ at 2.9 Å (the cut goes through a plane of Al₂O₂, and leaves it partly filled, with AlO)", "on_the_relaxed_bare_face": "each element's outermost atom lies at a depth of 0.0 Å for O, 0.3 Å for Al and 1.2 Å for Mg", "hse06_gap_eV": 7.27, "r2scan_rvv10_gap_without_spin_orbit_coupling_eV": 6.22, "spin_orbit_coupling_included": false, "bare_ionisation_energy_eV": 8.0, "bare_electron_affinity_eV": 0.73}, "film": {"formula": "HgCdTe2", "space_group": "P-4m2", "lattice_lengths_A": [4.609, 4.609, 6.555], "face": "(100)", "cells_in_the_ending": 1, "outer_planes_before_relaxing": "CdTe, HgTe at 2.3 Å", "on_the_relaxed_bare_face": "each element's outermost atom lies at a depth of 0.0 Å for Te, 0.8 Å for Cd and 2.4 Å for Hg", "note": "The lattice lengths are the unstrained crystal's, and the bare levels the strained film's.", "hse06_gap_eV": 0.43, "r2scan_rvv10_gap_without_spin_orbit_coupling_eV": 0.29, "spin_orbit_coupling_included": true, "bare_ionisation_energy_eV": 5.11, "bare_electron_affinity_eV": 4.68}, "fit": "3 cells of HgCdTe₂(100) on 2 of MgAl₂O₄(110), with [011] along [001], in 91.9 Å² and 256 atoms; the film is strained by +1.0% and +0.4% in the plane and −0.4% along its normal", "values": {"valence_offset_eV": 3.03, "conduction_offset_eV": -3.8, "work_of_separation_J_per_m2": 0.5, "shortest_distance_across_A": 2.2, "interface_dipole_eV": 0.14, "alignment": "straddling (type I), with the lower conduction edge in HgCdTe₂ and the higher valence edge in HgCdTe₂"}, "standard_errors": {}, "definitions": {"valence_offset_eV": "The film's valence edge less the substrate's.", "conduction_offset_eV": "The film's conduction edge less the substrate's.", "work_of_separation_J_per_m2": "The energy to part the interface into two relaxed slabs, with the film still strained.", "shortest_distance_across_A": "The shortest distance between an atom of the substrate and one of the film.", "interface_dipole_eV": "How far joining raises the film's levels against the substrate's, from where a common vacuum level puts them."}, "search": ["the learned potential PET-MAD, with D3's dispersion, relaxed 32 placings of 2 pairs of endings, and has a work of separation of 0.51 J/m² for this one", "MgAl₂O₄ ends, before relaxing and in one cell of its face, in AlO, O at 0.3 Å, Mg₂Al₂O₄ at 1.6 Å, Al₂O₂ at 2.9 Å (the cut goes through a plane of Al₂O₂, and leaves it partly filled, with AlO)", "HgCdTe₂ ends, before relaxing and in one cell of its face, in CdTe, HgTe at 2.3 Å", "HgCdTe₂'s indices are on its ordered cell's axes, and its (100) is the (110) face of its parent zincblende"], "other_endings": ["in the same DFT with HgCdTe₂ ending in HgTe, CdTe at 2.3 Å, which ranks 0.12 J/m² behind: valence offset +2.82 eV, conduction offset −4.02 eV, dipole +0.03 eV and work of separation 0.37 J/m², with a bare ionisation energy of 5.21 eV for HgCdTe₂ and Hg–O nearest across (its joined cell's furthest atom, of O, moved 1.00 Å)"], "bonding": "shortest distance across 2.20 Å (Cd–O, the film's atom first); contacts within 1.17 times their covalent radii and 0.7 Å of both atoms' shortest: Cd–O 2.2 per nm² at 2.20–2.29 Å, Te–Al 1.1 per nm² at 2.70 Å", "structure": {"cell_A": [[0.0, 8.062, 0.0], [-11.401, 0.0, 0.0], [0.0, 0.0, 56.0]], "symbols": "O Al O Mg Mg Al Al O O O O O O Al Al O O Mg Mg Al Al O O O O O O Al Al O O Mg Mg Al Al O O O O O O Al Al O O Mg Mg Al Al O O O O O O Al Al O O Mg Mg Al Al O O O O O O Al Al O O Mg Mg Al Al O O O O O O Al Al O O Mg Mg Al Al O O O O O Al O O Al O Mg Mg Al Al O O O O O O Al Al O O Mg Mg Al Al O O O O O O Al Al O O Mg Mg Al Al O O O O O O Al Al O O Mg Mg Al Al O O O O O O Al Al O O Mg Mg Al Al O O O O O O Al Al O O Mg Mg Al Al O O O O O O Al Al O O Mg Mg Al Al O O O O O Al O Hg Te Cd Te Hg Te Cd Te Hg Te Cd Te Hg Te Cd Te Hg Te Cd Te Hg Te Cd Te Hg Te Cd Te Hg Te Cd Te Hg Te Cd Te Hg Te Cd Te Hg Te Cd Te Hg Te Cd Te Hg Te Cd Te Hg Te Cd Te Hg Te Cd Te", "substrate_atoms": 196, "positions_from_the_learned_potential_A": [[-2.0, 4.55, 6.74], [-2.69, 3.0, 7.07], [-2.77, 1.2, 6.94], [-2.75, 5.98, 7.93], [-5.92, 4.13, 7.99], [-4.13, 0.89, 8.21], [-1.53, 0.88, 8.36], [-1.49, 2.74, 8.4], [-1.32, 7.2, 8.25], [-4.22, 2.97, 8.0], [-4.3, 7.17, 8.14], [-2.92, 1.15, 9.56], [-5.63, 0.91, 9.28], [-11.34, 6.99, 9.43], [-2.83, 3.04, 9.7], [-2.84, 4.9, 9.68], [-5.7, 5.12, 9.66], [-5.69, 1.99, 10.94], [-2.85, 7.97, 11.04], [-1.41, 5.06, 10.98], [-4.28, 5.05, 10.96], [-4.44, 6.92, 10.97], [-4.14, 3.14, 11.0], [-1.24, 6.94, 10.99], [-1.56, 3.13, 11.05], [-0.0, 5.15, 12.25], [-2.85, 4.93, 12.25], [-2.85, 3.02, 12.4], [-0.0, 7.05, 12.4], [-5.7, 0.9, 12.56], [-2.85, 1.12, 12.56], [-2.85, 6.05, 13.83], [-0.0, 4.03, 13.83], [-4.28, 1.01, 13.83], [-1.43, 1.01, 13.83], [-1.58, 2.91, 13.83], [-1.27, 7.16, 13.83], [-4.12, 2.91, 13.83], [-4.43, 7.16, 13.83], [-2.85, 1.12, 15.1], [-0.0, 0.9, 15.1], [-5.7, 7.05, 15.25], [-2.85, 3.02, 15.25], [-2.85, 4.93, 15.41], [-0.0, 5.15, 15.41], [-0.0, 2.02, 16.68], [-2.85, 0.0, 16.68], [-1.43, 5.04, 16.68], [-4.28, 5.04, 16.68], [-4.43, 6.95, 16.68], [-4.12, 3.13, 16.68], [-1.27, 6.95, 16.68], [-1.58, 3.13, 16.68], [-5.7, 5.15, 17.95], [-2.85, 4.93, 17.95], [-2.85, 3.02, 18.1], [-5.7, 7.05, 18.1], [-0.0, 0.9, 18.26], [-2.85, 1.12, 18.26], [-2.85, 6.05, 19.53], [-5.7, 4.03, 19.53], [-4.28, 1.01, 19.53], [-1.43, 1.01, 19.53], [-1.58, 2.91, 19.53], [-1.27, 7.16, 19.53], [-4.12, 2.91, 19.53], [-4.43, 7.16, 19.53], [-2.85, 1.12, 20.8], [-5.7, 0.9, 20.8], [-5.7, 7.05, 20.95], [-2.85, 3.02, 20.95], [-2.85, 4.93, 21.11], [-5.7, 5.15, 21.11], [-5.7, 1.98, 22.44], [-2.85, 7.98, 22.33], [-1.41, 5.05, 22.38], [-4.27, 5.06, 22.38], [-4.46, 6.95, 22.39], [-4.14, 3.14, 22.37], [-1.26, 6.92, 22.35], [-1.58, 3.14, 22.32], [-5.7, 5.11, 23.7], [-2.83, 4.93, 23.65], [-2.82, 3.06, 23.69], [-5.71, 6.96, 23.96], [-5.7, 1.05, 24.25], [-2.91, 1.17, 23.8], [-2.77, 5.97, 25.35], [-5.71, 4.02, 25.28], [-4.11, 0.88, 25.13], [-1.51, 0.91, 25.0], [-1.39, 2.75, 25.01], [-1.38, 7.22, 25.09], [-4.03, 3.09, 25.25], [-4.32, 7.17, 25.15], [-2.85, 1.23, 26.41], [-2.58, 3.02, 26.3], [-1.82, 4.58, 26.64], [-7.7, 4.55, 6.74], [-8.39, 3.0, 7.07], [-8.47, 1.2, 6.94], [-8.45, 5.98, 7.93], [-0.22, 4.13, 7.99], [-9.83, 0.89, 8.21], [-7.24, 0.88, 8.36], [-7.19, 2.74, 8.4], [-7.02, 7.2, 8.25], [-9.93, 2.97, 8.0], [-10.0, 7.17, 8.14], [-8.62, 1.15, 9.56], [-11.33, 0.91, 9.28], [-5.64, 6.99, 9.43], [-8.53, 3.04, 9.7], [-8.54, 4.9, 9.68], [-11.4, 5.12, 9.66], [-11.39, 1.99, 10.94], [-8.55, 7.97, 11.04], [-7.11, 5.06, 10.98], [-9.98, 5.05, 10.96], [-10.14, 6.92, 10.97], [-9.84, 3.14, 11.0], [-6.94, 6.94, 10.99], [-7.26, 3.13, 11.05], [-5.7, 5.15, 12.25], [-8.55, 4.93, 12.25], [-8.55, 3.02, 12.4], [-5.7, 7.05, 12.4], [0.0, 0.9, 12.56], [-8.55, 1.12, 12.56], [-8.55, 6.05, 13.83], [-5.7, 4.03, 13.83], [-9.98, 1.01, 13.83], [-7.13, 1.01, 13.83], [-7.28, 2.91, 13.83], [-6.97, 7.16, 13.83], [-9.82, 2.91, 13.83], [-10.13, 7.16, 13.83], [-8.55, 1.12, 15.1], [-5.7, 0.9, 15.1], [0.0, 7.05, 15.25], [-8.55, 3.02, 15.25], [-8.55, 4.93, 15.41], [-5.7, 5.15, 15.41], [-5.7, 2.02, 16.68], [-8.55, 0.0, 16.68], [-7.13, 5.04, 16.68], [-9.98, 5.04, 16.68], [-10.13, 6.95, 16.68], [-9.82, 3.13, 16.68], [-6.97, 6.95, 16.68], [-7.28, 3.13, 16.68], [0.0, 5.15, 17.95], [-8.55, 4.93, 17.95], [-8.55, 3.02, 18.1], [0.0, 7.05, 18.1], [-5.7, 0.9, 18.26], [-8.55, 1.12, 18.26], [-8.55, 6.05, 19.53], [0.0, 4.03, 19.53], [-9.98, 1.01, 19.53], [-7.13, 1.01, 19.53], [-7.28, 2.91, 19.53], [-6.97, 7.16, 19.53], [-9.82, 2.91, 19.53], [-10.13, 7.16, 19.53], [-8.55, 1.12, 20.8], [0.0, 0.9, 20.8], [0.0, 7.05, 20.95], [-8.55, 3.02, 20.95], [-8.55, 4.93, 21.11], [0.0, 5.15, 21.11], [-0.0, 2.04, 22.38], [-8.55, 7.98, 22.31], [-7.13, 5.05, 22.39], [-9.99, 5.05, 22.39], [-10.14, 6.92, 22.35], [-9.82, 3.14, 22.34], [-6.94, 6.94, 22.4], [-7.26, 3.14, 22.38], [-0.0, 5.11, 23.69], [-8.55, 4.92, 23.66], [-8.58, 3.05, 23.73], [-0.02, 6.99, 23.86], [-0.01, 0.86, 23.92], [-8.48, 1.16, 23.79], [-8.68, 5.99, 25.35], [-11.3, 4.18, 25.47], [-9.9, 0.89, 24.96], [-7.29, 0.88, 25.14], [-7.33, 2.96, 25.32], [-7.08, 7.16, 25.18], [-9.95, 2.71, 25.06], [-10.08, 7.22, 25.08], [-8.64, 1.07, 26.39], [-8.78, 3.07, 26.45], [-9.51, 4.67, 26.53], [-5.57, 7.19, 48.49], [-4.43, 1.54, 49.26], [-5.26, 2.73, 46.84], [-4.31, 5.41, 46.76], [-5.31, 6.81, 44.49], [-4.35, 1.43, 44.48], [-5.29, 2.8, 42.19], [-4.33, 5.46, 42.19], [-5.31, 6.81, 39.9], [-4.35, 1.43, 39.9], [-5.29, 2.8, 37.6], [-4.33, 5.46, 37.6], [-5.31, 6.81, 35.31], [-4.35, 1.43, 35.31], [-5.29, 2.8, 33.01], [-4.33, 5.46, 33.01], [-5.37, 6.73, 30.68], [-4.11, 1.24, 30.9], [-5.22, 3.1, 29.27], [-4.65, 5.52, 28.14], [-9.37, 4.5, 48.49], [-8.23, 6.91, 49.26], [-9.06, 0.05, 46.84], [-8.11, 2.73, 46.76], [-9.11, 4.13, 44.49], [-8.15, 6.81, 44.48], [-9.09, 0.11, 42.19], [-8.13, 2.78, 42.19], [-9.11, 4.13, 39.9], [-8.15, 6.81, 39.9], [-9.09, 0.11, 37.6], [-8.13, 2.78, 37.6], [-9.11, 4.13, 35.31], [-8.15, 6.81, 35.31], [-9.09, 0.11, 33.01], [-8.13, 2.78, 33.01], [-9.33, 4.3, 30.89], [-8.17, 6.84, 30.69], [-9.11, 0.19, 28.47], [-7.96, 2.74, 28.97], [-1.77, 1.81, 48.49], [-0.63, 4.22, 49.26], [-1.46, 5.42, 46.84], [-0.51, 0.04, 46.76], [-1.51, 1.44, 44.49], [-0.55, 4.12, 44.48], [-1.49, 5.48, 42.19], [-0.53, 0.09, 42.19], [-1.51, 1.44, 39.9], [-0.55, 4.12, 39.9], [-1.49, 5.48, 37.6], [-0.53, 0.09, 37.6], [-1.51, 1.44, 35.31], [-0.55, 4.12, 35.31], [-1.49, 5.48, 33.01], [-0.53, 0.09, 33.01], [-1.19, 1.31, 30.56], [-0.7, 4.16, 30.65], [-1.7, 5.75, 28.52], [-0.44, 0.18, 28.17]], "relaxed_positions_A": [[-2.0, 4.55, 6.74], [-2.69, 3.0, 7.07], [-2.77, 1.2, 6.94], [-2.75, 5.98, 7.93], [-5.92, 4.13, 7.99], [-4.13, 0.89, 8.21], [-1.53, 0.88, 8.36], [-1.49, 2.74, 8.4], [-1.32, 7.2, 8.25], [-4.22, 2.97, 8.0], [-4.3, 7.17, 8.14], [-2.92, 1.15, 9.56], [-5.63, 0.91, 9.28], [-11.34, 6.99, 9.43], [-2.83, 3.04, 9.7], [-2.84, 4.9, 9.68], [-5.7, 5.12, 9.66], [-5.69, 1.99, 10.94], [-2.85, 7.97, 11.04], [-1.41, 5.06, 10.98], [-4.28, 5.05, 10.96], [-4.44, 6.92, 10.97], [-4.14, 3.14, 11.0], [-1.24, 6.94, 10.99], [-1.56, 3.13, 11.05], [0.0, 5.15, 12.25], [-2.85, 4.93, 12.25], [-2.85, 3.02, 12.4], [0.0, 7.05, 12.4], [-5.7, 0.9, 12.56], [-2.85, 1.12, 12.56], [-2.85, 6.05, 13.83], [0.0, 4.03, 13.83], [-4.28, 1.01, 13.83], [-1.43, 1.01, 13.83], [-1.58, 2.91, 13.83], [-1.27, 7.16, 13.83], [-4.12, 2.91, 13.83], [-4.43, 7.16, 13.83], [-2.85, 1.12, 15.1], [0.0, 0.9, 15.1], [-5.7, 7.05, 15.25], [-2.85, 3.02, 15.25], [-2.85, 4.93, 15.41], [0.0, 5.15, 15.41], [0.0, 2.02, 16.68], [-2.85, 0.0, 16.68], [-1.43, 5.04, 16.68], [-4.28, 5.04, 16.68], [-4.43, 6.95, 16.68], [-4.12, 3.13, 16.68], [-1.27, 6.95, 16.68], [-1.58, 3.13, 16.68], [-5.7, 5.15, 17.95], [-2.85, 4.93, 17.95], [-2.85, 3.02, 18.1], [-5.7, 7.05, 18.1], [0.0, 0.9, 18.26], [-2.85, 1.12, 18.26], [-2.85, 6.05, 19.53], [-5.7, 4.03, 19.53], [-4.28, 1.01, 19.53], [-1.43, 1.01, 19.53], [-1.58, 2.91, 19.53], [-1.27, 7.16, 19.53], [-4.12, 2.91, 19.53], [-4.43, 7.16, 19.53], [-2.85, 1.12, 20.8], [-5.7, 0.9, 20.8], [-5.7, 7.05, 20.95], [-2.85, 3.02, 20.95], [-2.85, 4.93, 21.11], [-5.7, 5.15, 21.11], [-5.7, 1.97, 22.44], [-2.85, 7.99, 22.33], [-1.41, 5.05, 22.38], [-4.27, 5.06, 22.38], [-4.46, 6.95, 22.4], [-4.14, 3.14, 22.38], [-1.26, 6.92, 22.36], [-1.58, 3.14, 22.32], [-5.7, 5.11, 23.69], [-2.83, 4.93, 23.65], [-2.82, 3.06, 23.7], [-5.71, 6.96, 23.96], [-5.69, 1.05, 24.26], [-2.92, 1.17, 23.82], [-2.77, 5.96, 25.36], [-5.72, 3.97, 25.22], [-4.12, 0.85, 25.15], [-1.51, 0.91, 25.01], [-1.39, 2.75, 25.02], [-1.38, 7.22, 25.1], [-4.02, 3.11, 25.26], [-4.32, 7.15, 25.15], [-2.87, 1.23, 26.43], [-2.58, 3.01, 26.32], [-1.84, 4.57, 26.67], [-7.7, 4.55, 6.74], [-8.39, 3.0, 7.07], [-8.47, 1.2, 6.94], [-8.45, 5.98, 7.93], [-0.22, 4.13, 7.99], [-9.83, 0.89, 8.21], [-7.24, 0.88, 8.36], [-7.19, 2.74, 8.4], [-7.02, 7.2, 8.25], [-9.93, 2.97, 8.0], [-10.0, 7.17, 8.14], [-8.62, 1.15, 9.56], [-11.33, 0.91, 9.28], [-5.64, 6.99, 9.43], [-8.53, 3.04, 9.7], [-8.54, 4.9, 9.68], [-11.4, 5.12, 9.66], [-11.39, 1.99, 10.94], [-8.55, 7.97, 11.04], [-7.11, 5.06, 10.98], [-9.98, 5.05, 10.96], [-10.14, 6.92, 10.97], [-9.84, 3.14, 11.0], [-6.94, 6.94, 10.99], [-7.26, 3.13, 11.05], [-5.7, 5.15, 12.25], [-8.55, 4.93, 12.25], [-8.55, 3.02, 12.4], [-5.7, 7.05, 12.4], [0.0, 0.9, 12.56], [-8.55, 1.12, 12.56], [-8.55, 6.05, 13.83], [-5.7, 4.03, 13.83], [-9.98, 1.01, 13.83], [-7.13, 1.01, 13.83], [-7.28, 2.91, 13.83], [-6.97, 7.16, 13.83], [-9.82, 2.91, 13.83], [-10.13, 7.16, 13.83], [-8.55, 1.12, 15.1], [-5.7, 0.9, 15.1], [0.0, 7.05, 15.25], [-8.55, 3.02, 15.25], [-8.55, 4.93, 15.41], [-5.7, 5.15, 15.41], [-5.7, 2.02, 16.68], [-8.55, 0.0, 16.68], [-7.13, 5.04, 16.68], [-9.98, 5.04, 16.68], [-10.13, 6.95, 16.68], [-9.82, 3.13, 16.68], [-6.97, 6.95, 16.68], [-7.28, 3.13, 16.68], [0.0, 5.15, 17.95], [-8.55, 4.93, 17.95], [-8.55, 3.02, 18.1], [0.0, 7.05, 18.1], [-5.7, 0.9, 18.26], [-8.55, 1.12, 18.26], [-8.55, 6.05, 19.53], [0.0, 4.03, 19.53], [-9.98, 1.01, 19.53], [-7.13, 1.01, 19.53], [-7.28, 2.91, 19.53], [-6.97, 7.16, 19.53], [-9.82, 2.91, 19.53], [-10.13, 7.16, 19.53], [-8.55, 1.12, 20.8], [0.0, 0.9, 20.8], [0.0, 7.05, 20.95], [-8.55, 3.02, 20.95], [-8.55, 4.93, 21.11], [0.0, 5.15, 21.11], [-0.0, 2.03, 22.38], [-8.55, 7.98, 22.31], [-7.13, 5.05, 22.39], [-9.99, 5.05, 22.39], [-10.14, 6.92, 22.36], [-9.82, 3.14, 22.34], [-6.94, 6.95, 22.41], [-7.26, 3.13, 22.39], [-0.0, 5.11, 23.7], [-8.55, 4.92, 23.67], [-8.58, 3.04, 23.74], [-0.02, 6.99, 23.87], [-0.02, 0.85, 23.92], [-8.49, 1.15, 23.8], [-8.68, 5.99, 25.38], [-11.3, 4.18, 25.48], [-9.9, 0.89, 24.97], [-7.29, 0.88, 25.14], [-7.35, 2.94, 25.31], [-7.08, 7.16, 25.19], [-9.96, 2.71, 25.07], [-10.09, 7.22, 25.1], [-8.65, 1.08, 26.41], [-8.78, 3.06, 26.45], [-9.51, 4.65, 26.56], [-5.56, 7.2, 48.51], [-4.42, 1.55, 49.29], [-5.25, 2.75, 46.87], [-4.3, 5.43, 46.78], [-5.3, 6.83, 44.51], [-4.34, 1.45, 44.51], [-5.28, 2.81, 42.21], [-4.32, 5.48, 42.21], [-5.3, 6.83, 39.92], [-4.34, 1.45, 39.92], [-5.28, 2.81, 37.62], [-4.32, 5.48, 37.63], [-5.3, 6.83, 35.33], [-4.34, 1.45, 35.33], [-5.28, 2.81, 33.04], [-4.32, 5.48, 33.04], [-5.35, 6.78, 30.72], [-4.08, 1.28, 30.92], [-5.19, 3.16, 29.3], [-4.61, 5.59, 28.23], [-9.36, 4.51, 48.51], [-8.22, 6.93, 49.29], [-9.05, 0.06, 46.87], [-8.1, 2.74, 46.78], [-9.1, 4.14, 44.51], [-8.14, 6.82, 44.51], [-9.08, 0.12, 42.21], [-8.12, 2.79, 42.21], [-9.1, 4.14, 39.92], [-8.14, 6.82, 39.92], [-9.08, 0.12, 37.62], [-8.12, 2.79, 37.63], [-9.1, 4.14, 35.33], [-8.14, 6.82, 35.33], [-9.08, 0.12, 33.04], [-8.12, 2.79, 33.04], [-9.31, 4.3, 30.89], [-8.16, 6.84, 30.73], [-9.08, 0.2, 28.48], [-7.92, 2.75, 28.99], [-1.76, 1.83, 48.51], [-0.62, 4.24, 49.29], [-1.45, 5.44, 46.87], [-0.5, 0.05, 46.78], [-1.5, 1.45, 44.51], [-0.54, 4.13, 44.51], [-1.48, 5.5, 42.21], [-0.52, 0.1, 42.21], [-1.5, 1.45, 39.92], [-0.54, 4.13, 39.92], [-1.48, 5.5, 37.62], [-0.52, 0.1, 37.63], [-1.5, 1.45, 35.33], [-0.54, 4.13, 35.33], [-1.48, 5.5, 33.04], [-0.52, 0.1, 33.04], [-1.15, 1.32, 30.56], [-0.68, 4.18, 30.67], [-1.69, 5.75, 28.53], [-0.43, 0.19, 28.16]], "largest_force_eV_per_A": 0.061}, "notes_on_the_results": {"warnings": ["MgAl₂O₄'s bare levels, and so the dipole, are those of its partly filled plane, and may be far from a real surface's. So may the line-up, where the crystals hardly bond."]}, "run_times": ["structure search with the learned potential PET-MAD and D3 (256 atoms): 1,141 s on 16 vCPUs (AMD EPYC).", "r²SCAN+rVV10 potentials and edges of a bulk crystal in our DFT code, 2 runs (4 to 14 atoms): 4 s each on 16 vCPUs (AMD EPYC).", "HSE06 band edges of a bulk crystal in our DFT code, 2 runs (4 to 14 atoms): 8 to 11 s each on 16 vCPUs (AMD EPYC, Intel Xeon).", "r²SCAN+rVV10 relaxation of a slab in our DFT code, 5 runs (60 to 256 atoms): 44 to 1,018 s each on 16 vCPUs (AMD EPYC, Intel Xeon).", "r²SCAN+rVV10 single point of a slab in our DFT code, 5 runs (60 to 256 atoms): 64 to 883 s each on 16 vCPUs (AMD EPYC)."]}